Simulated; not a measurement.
{"property": "local vibrational modes of a defect", "host": "4H-SiC", "formula": "SiC", "defect": "S on a site of C paired with vanadium (V, which isn't a vacancy) on a site of Si", "symbol": "S_C–V_Si", "charge": "+1", "space_group_of_the_host": "P6_3mc", "series": ["Local modes of S on a site of C paired with another defect, in 4H-SiC", "Local modes of S_C–V_Si in 4H-SiC, by charge", "Local modes of S_C–V_Si(+1) across hosts"], "method": "Every value is calculated by DFT, and not measured, in the plane-wave PAW program VASP 6.6.1, and is in the meta-GGA r²SCAN unless it's under another method's name. The cell has 96 sites, on the lattice of r²SCAN in our DFT code, with one mean-value k-point, a cutoff of 500 eV and the PAW files C_GW_new, S_GW, Si and V_sv_GW. Its charge has a uniform background, and its forces no correction for that. Each run began with a rough one in PBEsol, from neutral atoms, whose mismatch in charge can set off a BRMIX warning there. The form and spin that it starts from were the lowest at this charge in HSE06, in a search of many sites, shapes and spins in our DFT code, on an earlier build, in which this charge is stable for some Fermi levels. That leaves out states whose carrier spreads into the host's bands. Such a search misses a lower form in about 4% of cases. r²SCAN relaxed that start, and moved the light atom (S#1) by ±0.02 Å along three axes. The other force constants began as the perfect supercell's in r²SCAN, with guessed springs for new bonds. Those that a local mode needs were then calculated, by further moves along it, until at least 95% of it lay along calculated moves. That analysis is by our own code. To compare methods, the screened hybrid HSE06 and the GGAs PBEsol and RPBE were each set to relax the defect in that cell, and to move one light atom there along its stiffest axis. All keep that one lattice. Each method's own would change its values. There is no dispersion term, spin–orbit coupling, temperature or zero-point expansion of the lattice.", "lab_check": "For modes of heavier atoms, r²SCAN passed a check against 45 measured lines in semiconductors, with none in an oxide. It found no mode for one. Its harmonic values of the rest were 2.0% off on average and 9% at worst, and its changes between defects in one host were 8% off, with the right sign in 269 of the 270 that were over 3%. HSE06 was about 2% off, and PBEsol and RPBE 3 to 4% too low. Over both H and heavier atoms, 45 isotope shifts were 4.6% off. Most of the measured lines were read in abstracts, reviews and tables, and no mode in a gap of the host's bands was among them.", "known_error": "In 95 defects in oxides, nitrides and other crystals with wide gaps, a cell of about twice this size changed local modes by 0.5% on average and 2.6% at most, but for one that relaxed otherwise. A 2×2×2 k-mesh changed those of about 120 defects by 0.2% on average and 3% at most. Harder PAW files at 950 eV changed 115 defects' modes by 0.5% on average and 7% at most. Moving every atom changed three defects' by at most 0.2%. A mode near a band's edge can count as local in one cell and not in another, and one can be missed if it's weakly localised, above all in a gap, or if it lies mostly on a displaced neighbour. Under 1,000 cm⁻¹ HSE06's values, which come from its forces, are now and then rough. ", "definitions": "A local mode here lies outside the perfect crystal's phonon bands (over 1% above their top, or in a gap and 2.5% clear of them), and has at least 30% of its kinetic energy on the light atoms and their neighbours. The defect's other atoms may have modes of their own, which are given apart, and only where they were calculated and lie over 2% above the bands. The point group is that of the atoms within about 3 Å of the defect, to 0.05 Å. Modes that it makes degenerate are given as one, at their mean, since the cell's shape and its k-points can split them, and can lower the point group too. Wavenumbers are harmonic unless they're called anharmonic, and are for each element's commonest isotope. Whether a mode shows in infrared absorption or Raman scattering isn't calculated. A light atom's force constants and own wavenumbers are with every other atom held, along its three principal axes, and aren't lines of a spectrum. Its quartiles are those of the wavenumbers among which its kinetic energy along that axis is shared once all atoms move. Inside the host's bands these are rough, since they rest mostly on the perfect crystal's force constants, and are no sharp lines. A small v is a vacancy.", "notes": ["In the run with a net spin of 0 μB the energy stopped changing before the density was self-consistent, so that energy is rough."], "structure_in_r²SCAN": {"shape": "One S lies on a 4-fold site of C, with 3 Si at 2.18 Å and 1 V at 2.29 Å. One V lies 0.57 Å from a 4-fold site of Si, with 4 C at 1.98 to 2.47 Å and 1 S at 2.29 Å. Those two atoms are 2.29 Å apart.", "point_group": "C3v", "atoms_Å": {"S#1": "0.000 0.000 0.000", "Si#2": "-0.001 2.001 0.856", "Si#3": "-1.735 -0.999 0.853", "Si#4": "1.735 -1.000 0.853", "V#5": "-0.001 -0.001 -2.292"}, "largest_force_left_eV/Å": 0.005}, "electrons_in_r²SCAN": {"net_spin_μB": 2, "moments_in_the_atoms'_spheres_μB": {"V#5": 1.48}, "least_gap_within_one_spin_at_the_k_point_eV": 1.5, "energies_of_other_net_spins_above_it_unrelaxed_eV": {"0 μB, with every electron paired (opposed spins weren't tried, and may lie lower)": 1.09, "4 μB": 2.65}}, "top_of_the_host's_phonon_bands_in_r²SCAN": "956 cm⁻¹, from the force constants of a perfect cell of 160 sites. Those lack the long-range field of the longest longitudinal optical waves, which may lie higher, or in a gap. Without that field a gap among the optical bands can also close, and a mode in it then isn't listed.", "local_modes": "In r²SCAN none was found about S#1, whose motion is shared among the host's own modes, or only weakly localised.", "light_atoms_in_r²SCAN": [{"atom": "S#1", "neighbours_Å": {"Si#2": 2.176, "Si#3": 2.176, "Si#4": 2.176, "V#5": 2.292}, "principal_axes": [{"axis": "-0.21 -0.98 -0.02", "force_constant_eV/Å²": 19.5, "own_wavenumber_cm⁻¹": 407, "quartiles_cm⁻¹": [260, 360, 500]}, {"axis": "-0.98 0.21 -0.03", "force_constant_eV/Å²": 19.4, "own_wavenumber_cm⁻¹": 406, "quartiles_cm⁻¹": [270, 360, 520]}, {"axis": "-0.03 -0.02 1.00", "force_constant_eV/Å²": 18.2, "own_wavenumber_cm⁻¹": 393, "quartiles_cm⁻¹": [280, 380, 450]}]}], "own_wavenumber_of_S#1_along_its_stiffest_axis": {"by_method_cm⁻¹": {"r²SCAN": 407, "HSE06": 408, "PBEsol": 392, "RPBE": 399}, "methods'_range_as_%_of_their_mean": 4.0}, "bonds_by_method_Å": {"mean from S#1 to Si#2, Si#3 and Si#4": {"r²SCAN": 2.176, "HSE06": 2.176, "PBEsol": 2.186, "RPBE": 2.182}}, "host_crystal": {"primitive_cell_Å": ["3.0779 0.0000 0.0000", "-1.5390 2.6655 0.0000", "0.0000 0.0000 10.0772"], "supercell_matrices": {"96 sites": [[4, 2, 0], [-2, 2, 0], [1, 2, 1]]}}, "run_times": ["r²SCAN relaxation, force constants and local modes, in VASP, in the small cell (96 atoms): 1,165 s on 16 vCPUs (AMD EPYC).", "HSE06 relaxation and displacements, in VASP, in the small cell (96 atoms): 4,060 s on 32 vCPUs (AMD EPYC).", "PBEsol relaxation and displacements, in VASP, in the small cell (96 atoms): 459 s on 16 vCPUs (Intel Xeon).", "RPBE relaxation and displacements, in VASP, in the small cell (96 atoms): 667 s on 16 vCPUs (AMD EPYC).", "r²SCAN single point at another spin, in VASP, in the small cell, 2 runs (96 atoms): 147 to 433 s each on 16 vCPUs (Intel Xeon)."]}